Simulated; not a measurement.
{"material": "Ia-3 Dy₂O₃(110) on Pnma NaMgF₃(001)", "family": "junctions of semiconductors and insulators", "design": {"substrate": "NaMgF3", "film": "Dy2O3", "fit": 1}, "method": "One abrupt interface between two stoichiometric slabs in vacuum, at 0 K, with the film strained to the substrate. Indices are on the axes of each space group's standard setting. Each crystal was relaxed beforehand in r²SCAN+rVV10 in VASP. The learned potential PET-MAD ranked its faces and endings, and with D3 chose the arrangement, and but for magnetic metals and some other magnets set the film's thinning and inner displacements and each slab's far face, which DFT holds as they are. r²SCAN+rVV10 in our DFT code (PAW, 480 eV, dipole correction) relaxed up to 6 Å on each side of the interface, and the same atoms of each slab alone, for up to three pairs of endings. The values are those of the pair with the highest work of separation less the cost of its two cuts, which is the potential's less what the bare slabs gain in DFT. Band edges are those of the unstrained bulk crystals in HSE06, plus any spin–orbit shift from r²SCAN in VASP, lined up by the atoms' potentials in each slab's middle, and followed to the interface along any field there.", "check_against_measurements": {"summary": "The valence offsets were compared with published measurements on 103 pairs, whatever face was measured, and the conduction offsets on 40, many of them derived from measured gaps. They were 0.91 and 0.93 eV off (root mean square). Half of the valence offsets were within 0.38 eV, but 19 missed by over 1 eV, and the worst by 3.9 eV. Sorted afterwards, those with a face that is said to be made neutral by a partly filled plane, or with a warning of a field, did no better than predicting no change, and those with a gap of over 6 eV were about 1.2 eV off. The work and the dipole are unchecked. About a fifth of the library was added after this comparison: most of its magnets, ordered alloys and semimetals, every crystal of over 24 atoms, and those with Pr, Nd or a noble gas.", "properties": {"valence offset": {"bar": "missed, with a mean error in a change of 0.92 eV, against a bar of 0.35 and 1.76 for predicting no change", "least_change_taken_as_resolved": "0.95 eV"}, "conduction offset": {"bar": "missed, with a mean error in a change of 0.70 eV, against a bar of 0.35 and 1.42 for predicting no change", "least_change_taken_as_resolved": "0.95 eV"}}}, "known_limit": "Where our DFT code holds a lanthanide's 4f shell in the core, it uses pslibrary's PAW files with an added f projector. That projector was set by agreement with VASP, so a repeat in VASP isn't wholly independent.", "warnings": ["The 4f electrons of Dy are held in the core, as for a trivalent atom, by pslibrary's PAW files with an added f projector that was set by agreement with VASP.", "Only those faces of Dy₂O₃ that have small cells were tried, so it may have one of lower energy.", "Nothing tests how far the two crystals would react in time, or whether this interface could be grown. Other faces, endings or oxygen contents can give very different values."], "substrate": {"formula": "NaMgF3", "space_group": "Pnma", "lattice_lengths_A": [5.442, 7.553, 5.269], "face": "(001)", "cells_in_the_ending": 1, "outer_planes_before_relaxing": "F₂, F at 0.5 Å, Na₂Mg₂ at 1.0 Å, F at 1.6 Å", "on_the_relaxed_bare_face": "each element's outermost atom lies at a depth of 0.0 Å for F, 0.5 Å for Na and 0.9 Å for Mg", "hse06_gap_eV": 9.61, "r2scan_rvv10_gap_without_spin_orbit_coupling_eV": 8.16, "spin_orbit_coupling_included": false, "bare_ionisation_energy_eV": 10.28, "bare_electron_affinity_eV": 0.67}, "film": {"formula": "Dy2O3", "space_group": "Ia-3", "lattice_lengths_A": [10.57, 10.57, 10.57], "face": "(110)", "cells_in_the_ending": 1, "outer_planes_before_relaxing": "Dy₃O₃, DyO₃ at 0.4 Å, DyO₃ at 1.9 Å, Dy₃O₂ at 2.2 Å", "on_the_relaxed_bare_face": "each element's outermost atom lies at a depth of 0.0 Å for O and 0.1 Å for Dy", "note": "The lattice lengths are the unstrained crystal's, and the bare levels the strained film's.", "hse06_gap_eV": 5.49, "r2scan_rvv10_gap_without_spin_orbit_coupling_eV": 4.43, "spin_orbit_coupling_included": true, "bare_ionisation_energy_eV": 5.93, "bare_electron_affinity_eV": 0.44}, "fit": "1 cell of Dy₂O₃(110) on 2 of NaMgF₃(001), with [1-1-1] along [110], in 82.2 Å² and 240 atoms; the film is strained by +3.0% and +1.1% in the plane and −1.6% along its normal", "values": {"valence_offset_eV": 3.31, "conduction_offset_eV": -0.81, "work_of_separation_J_per_m2": 1.12, "shortest_distance_across_A": 2.07, "interface_dipole_eV": -1.04, "alignment": "straddling (type I), with the lower conduction edge in Dy₂O₃ and the higher valence edge in Dy₂O₃"}, "standard_errors": {}, "definitions": {"valence_offset_eV": "The film's valence edge less the substrate's.", "conduction_offset_eV": "The film's conduction edge less the substrate's.", "work_of_separation_J_per_m2": "The energy to part the interface into two relaxed slabs, with the film still strained.", "shortest_distance_across_A": "The shortest distance between an atom of the substrate and one of the film.", "interface_dipole_eV": "How far joining raises the film's levels against the substrate's, from where a common vacuum level puts them."}, "search": ["the learned potential PET-MAD, with D3's dispersion, relaxed 32 placings of 2 pairs of endings, and has a work of separation of 1.18 J/m² for this one", "NaMgF₃ ends, before relaxing and in one cell of its face, in F₂, F at 0.5 Å, Na₂Mg₂ at 1.0 Å, F at 1.6 Å", "Dy₂O₃ ends, before relaxing and in one cell of its face, in Dy₃O₃, DyO₃ at 0.4 Å, DyO₃ at 1.9 Å, Dy₃O₂ at 2.2 Å", "the potential has no spin, and was given Y in place of Dy"], "other_endings": ["in the same DFT with Dy₂O₃ ending in DyO₃, Dy₃O₂ at 0.4 Å, O at 0.6 Å, Dy₃O₃ at 2.1 Å, which ranks 0.13 J/m² behind: valence offset +4.50 eV, conduction offset +0.38 eV, dipole +0.34 eV and work of separation 0.99 J/m², with a bare ionisation energy of 6.12 eV for Dy₂O₃ and Dy–F nearest across (its joined cell's furthest atom, of Na, moved 0.98 Å)"], "bonding": "shortest distance across 2.07 Å (O–Mg, the film's atom first); contacts within 1.17 times their covalent radii and 0.7 Å of both atoms' shortest: O–Mg 3.6 per nm² at 2.07–2.18 Å, Dy–F 8.5 per nm² at 2.22–2.76 Å", "structure": {"cell_A": [[5.442, 7.553, 0.0], [-5.442, 7.553, 0.0], [0.0, 0.0, 50.4]], "symbols": "F F F Na Mg Mg Na F F F F F F Na Mg Mg Na F F F F F F Na Mg Mg Na F F F F F F Na Mg Mg Na F F F F F F Na Mg Mg Na F F F F F F Na Mg Mg Na F F F F F F Na Mg Mg Na F F F F F F Na Mg Mg Na F F F F F F Na Mg Mg Na F F F F F F Na Mg Mg Na F F F F F F Na Mg Mg Na F F F F F F Na Mg Mg Na F F F F F F Na Mg Mg Na F F F F F F Na Mg Mg Na F F F O Dy O O Dy Dy O O Dy O Dy O O O Dy Dy O O O Dy O Dy O O Dy Dy O O Dy O Dy O O O Dy Dy O O O Dy O Dy O O Dy Dy O O Dy O Dy O O O Dy Dy O O O Dy O Dy O O Dy Dy O O Dy O Dy O O O Dy Dy O O O Dy O Dy O O Dy Dy O O Dy O Dy O O O Dy Dy O O O Dy", "substrate_atoms": 140, "positions_from_the_learned_potential_A": [[1.72, 3.71, 7.2], [-3.72, 7.63, 7.2], [-0.27, 5.67, 7.53], [-2.67, 9.44, 7.97], [-5.35, 7.49, 8.15], [0.09, 3.84, 8.15], [2.76, 5.67, 7.7], [-0.3, 9.44, 8.12], [-1.64, 11.6, 9.11], [3.81, 7.28, 9.11], [0.99, 4.09, 9.82], [0.99, 7.24, 9.82], [-2.94, 9.44, 10.23], [-0.32, 13.22, 10.74], [-2.74, 7.56, 10.74], [2.7, 3.78, 10.74], [0.24, 1.89, 10.82], [2.88, 5.67, 11.23], [-1.13, 10.95, 11.82], [-1.12, 7.93, 11.82], [1.62, 3.4, 12.36], [-3.82, 7.93, 12.36], [0.17, 5.66, 12.9], [-2.43, 9.44, 13.34], [0.0, 0.0, 13.41], [0.0, 3.78, 13.41], [2.43, 5.66, 13.49], [-0.17, 9.44, 13.92], [-1.62, 11.71, 14.46], [3.82, 7.17, 14.46], [1.1, 4.16, 15.0], [1.1, 7.17, 15.0], [-2.89, 9.44, 15.54], [-0.3, 13.22, 15.97], [-2.72, 7.55, 16.05], [2.72, 3.78, 16.05], [0.3, 1.89, 16.12], [2.89, 5.66, 16.56], [-1.1, 10.95, 17.1], [-1.1, 7.93, 17.1], [1.62, 3.4, 17.63], [-3.82, 7.93, 17.63], [0.17, 5.66, 18.17], [-2.43, 9.44, 18.61], [0.0, 0.0, 18.68], [0.0, 3.78, 18.68], [2.43, 5.66, 18.76], [-0.17, 9.44, 19.19], [-1.62, 11.72, 19.76], [3.83, 7.17, 19.75], [1.1, 4.14, 20.32], [1.12, 7.19, 20.26], [-2.9, 9.46, 20.86], [-0.3, 13.18, 21.27], [-2.74, 7.57, 21.33], [-2.71, 11.33, 21.41], [0.29, 1.88, 21.44], [2.82, 5.7, 21.86], [-0.99, 11.07, 22.31], [-0.95, 7.83, 22.08], [1.71, 3.42, 23.08], [-3.79, 7.91, 23.0], [0.41, 5.71, 23.91], [-2.86, 9.33, 24.55], [0.03, 15.01, 24.1], [0.14, 3.82, 24.15], [2.53, 6.23, 24.04], [-0.51, 9.38, 24.32], [-1.63, 12.28, 24.67], [3.61, 7.88, 25.08], [1.72, 11.26, 7.2], [1.72, 7.63, 7.2], [-0.27, 13.22, 7.53], [2.77, 9.44, 7.97], [0.09, 7.49, 8.15], [0.09, 11.39, 8.15], [-2.69, 5.67, 7.7], [-0.3, 1.89, 8.12], [-1.64, 4.05, 9.11], [-1.63, 7.28, 9.11], [0.99, 11.64, 9.82], [-4.45, 7.24, 9.82], [2.5, 9.44, 10.23], [-0.32, 5.67, 10.74], [2.7, 7.56, 10.74], [2.7, 11.33, 10.74], [0.24, 9.44, 10.82], [-2.56, 5.67, 11.23], [-1.13, 3.4, 11.82], [4.32, 7.93, 11.82], [1.62, 10.95, 12.36], [1.62, 7.93, 12.36], [0.17, 13.22, 12.9], [3.02, 9.44, 13.34], [-0.0, 7.55, 13.41], [-0.0, 11.33, 13.41], [-3.02, 5.66, 13.49], [-0.17, 1.89, 13.92], [-1.62, 4.16, 14.46], [-1.62, 7.17, 14.46], [1.1, 11.71, 15.0], [-4.34, 7.17, 15.0], [2.55, 9.44, 15.54], [-0.3, 5.66, 15.97], [2.72, 7.55, 16.05], [2.72, 11.33, 16.05], [0.3, 9.44, 16.12], [-2.55, 5.66, 16.56], [-1.1, 3.4, 17.1], [4.34, 7.93, 17.1], [1.62, 10.95, 17.63], [1.62, 7.93, 17.63], [0.17, 13.22, 18.17], [3.02, 9.44, 18.61], [-0.0, 7.55, 18.68], [-0.0, 11.33, 18.68], [-3.02, 5.66, 18.76], [-0.17, 1.89, 19.19], [-1.6, 4.16, 19.74], [-1.67, 7.18, 19.68], [1.13, 11.67, 20.28], [-4.37, 7.19, 20.31], [2.64, 9.46, 20.9], [-0.31, 5.66, 21.16], [2.74, 7.55, 21.31], [-2.68, 3.8, 21.32], [0.29, 9.55, 21.32], [-2.55, 5.67, 21.8], [-1.02, 3.53, 22.45], [4.33, 7.85, 22.48], [1.61, 10.96, 22.95], [1.6, 7.99, 22.95], [0.33, 13.22, 23.49], [3.08, 9.55, 23.73], [-0.1, 7.59, 23.73], [-0.04, 11.34, 24.01], [-3.05, 5.35, 23.93], [0.07, 1.89, 24.34], [-1.7, 3.99, 24.97], [-1.69, 6.86, 24.48], [0.46, 12.96, 43.2], [1.82, 7.78, 42.99], [0.36, 9.4, 43.13], [1.08, 1.62, 42.97], [1.73, 11.23, 42.82], [1.8, 3.64, 42.81], [2.68, 5.7, 42.92], [-2.23, 5.32, 42.61], [-3.69, 7.08, 42.66], [3.17, 9.35, 42.59], [-0.97, 12.89, 41.52], [0.3, 3.9, 41.32], [0.7, 7.34, 41.23], [-2.23, 10.91, 41.24], [-0.59, 9.3, 41.13], [-0.53, 1.75, 41.24], [-2.21, 7.73, 41.0], [0.65, 11.28, 40.93], [-5.16, 7.17, 40.98], [-0.96, 5.78, 40.91], [3.25, 9.22, 39.6], [1.8, 3.92, 39.47], [3.31, 5.71, 39.53], [-2.56, 5.37, 39.34], [-3.64, 7.43, 39.27], [1.82, 7.43, 39.25], [0.74, 1.93, 39.2], [0.32, 9.13, 39.03], [1.83, 10.94, 39.04], [0.4, 5.6, 38.94], [-0.91, 1.51, 37.66], [-2.09, 7.67, 37.61], [-2.52, 11.12, 37.6], [-5.04, 7.1, 37.5], [-1.24, 13.09, 37.43], [-1.26, 5.54, 37.43], [0.41, 11.53, 37.37], [2.93, 7.51, 37.27], [-2.09, 3.4, 37.26], [-0.9, 9.57, 37.2], [0.41, 5.44, 35.91], [-3.61, 7.68, 35.83], [0.32, 1.94, 35.83], [0.74, 9.15, 35.69], [1.82, 3.65, 35.6], [1.82, 11.2, 35.6], [-2.54, 5.7, 35.5], [3.32, 5.36, 35.36], [1.8, 7.17, 35.36], [-2.21, 9.4, 35.28], [-0.9, 5.29, 33.99], [0.29, 11.45, 33.93], [-4.73, 7.34, 33.92], [-2.21, 3.32, 33.82], [-0.57, 1.76, 33.76], [-0.54, 9.31, 33.76], [3.23, 7.75, 33.69], [0.71, 3.73, 33.59], [0.29, 7.18, 33.58], [-0.9, 13.34, 33.53], [-2.21, 9.22, 32.24], [1.81, 11.46, 32.15], [-2.13, 5.71, 32.15], [2.9, 5.37, 32.01], [1.82, 7.42, 31.92], [-3.62, 7.42, 31.92], [0.74, 9.48, 31.82], [0.32, 1.58, 31.68], [1.83, 3.39, 31.69], [0.4, 13.18, 31.6], [-0.91, 9.07, 30.3], [3.36, 7.68, 30.24], [-2.53, 3.58, 30.22], [0.42, 7.09, 30.12], [-1.23, 5.55, 30.1], [-1.25, 13.07, 30.08], [0.4, 3.97, 30.02], [-2.53, 7.49, 29.94], [-2.1, 10.97, 29.93], [-0.91, 2.04, 29.89], [0.43, 12.95, 28.51], [1.88, 7.66, 28.43], [0.48, 9.53, 28.59], [0.69, 1.62, 28.32], [1.89, 11.24, 28.15], [1.86, 3.68, 28.13], [2.93, 5.72, 28.14], [-2.06, 5.33, 28.0], [-3.61, 7.22, 27.98], [3.25, 9.42, 27.87], [-0.84, 12.81, 26.68], [0.44, 3.85, 26.32], [0.75, 7.35, 26.47], [-1.97, 10.82, 26.84], [-0.46, 9.33, 26.64], [-0.53, 1.75, 26.52], [-1.99, 7.83, 26.79], [0.72, 11.3, 26.02], [-5.04, 7.23, 26.11], [-0.82, 5.88, 26.32]], "relaxed_positions_A": [[1.72, 3.71, 7.2], [-3.72, 7.63, 7.2], [-0.27, 5.67, 7.53], [-2.67, 9.44, 7.97], [-5.35, 7.49, 8.15], [0.09, 3.84, 8.15], [2.76, 5.67, 7.7], [-0.3, 9.44, 8.12], [-1.64, 11.6, 9.11], [3.81, 7.28, 9.11], [0.99, 4.09, 9.82], [0.99, 7.24, 9.82], [-2.94, 9.44, 10.23], [-0.32, 13.22, 10.74], [-2.74, 7.56, 10.74], [2.7, 3.78, 10.74], [0.24, 1.89, 10.82], [2.88, 5.67, 11.23], [-1.13, 10.95, 11.82], [-1.12, 7.93, 11.82], [1.62, 3.4, 12.36], [-3.82, 7.93, 12.36], [0.17, 5.66, 12.9], [-2.43, 9.44, 13.34], [0.0, 0.0, 13.41], [0.0, 3.78, 13.41], [2.43, 5.66, 13.49], [-0.17, 9.44, 13.92], [-1.62, 11.71, 14.46], [3.82, 7.17, 14.46], [1.1, 4.16, 15.0], [1.1, 7.17, 15.0], [-2.89, 9.44, 15.54], [-0.3, 13.22, 15.97], [-2.72, 7.55, 16.05], [2.72, 3.78, 16.05], [0.3, 1.89, 16.12], [2.89, 5.66, 16.56], [-1.1, 10.95, 17.1], [-1.1, 7.93, 17.1], [1.62, 3.4, 17.63], [-3.82, 7.93, 17.63], [0.17, 5.66, 18.17], [-2.43, 9.44, 18.61], [0.0, 0.0, 18.68], [0.0, 3.78, 18.68], [2.43, 5.66, 18.76], [-0.17, 9.44, 19.19], [-1.62, 11.72, 19.75], [3.82, 7.18, 19.74], [1.1, 4.14, 20.31], [1.13, 7.19, 20.26], [-2.89, 9.46, 20.85], [-0.3, 13.18, 21.29], [-2.73, 7.57, 21.34], [-2.71, 11.33, 21.42], [0.31, 1.88, 21.47], [2.82, 5.7, 21.88], [-0.98, 11.07, 22.29], [-0.93, 7.82, 22.09], [1.71, 3.4, 23.06], [-3.79, 7.91, 23.0], [0.39, 5.7, 23.84], [-2.89, 9.3, 24.61], [0.01, 15.01, 24.09], [0.14, 3.81, 24.15], [2.48, 6.26, 24.1], [-0.53, 9.4, 24.32], [-1.63, 12.31, 24.65], [3.6, 7.91, 25.07], [1.72, 11.26, 7.2], [1.72, 7.63, 7.2], [-0.27, 13.22, 7.53], [2.77, 9.44, 7.97], [0.09, 7.49, 8.15], [0.09, 11.39, 8.15], [-2.69, 5.67, 7.7], [-0.3, 1.89, 8.12], [-1.64, 4.05, 9.11], [-1.63, 7.28, 9.11], [0.99, 11.64, 9.82], [-4.45, 7.24, 9.82], [2.5, 9.44, 10.23], [-0.32, 5.67, 10.74], [2.7, 7.56, 10.74], [2.7, 11.33, 10.74], [0.24, 9.44, 10.82], [-2.56, 5.67, 11.23], [-1.13, 3.4, 11.82], [4.32, 7.93, 11.82], [1.62, 10.95, 12.36], [1.62, 7.93, 12.36], [0.17, 13.22, 12.9], [3.02, 9.44, 13.34], [0.0, 7.55, 13.41], [0.0, 11.33, 13.41], [-3.02, 5.66, 13.49], [-0.17, 1.89, 13.92], [-1.62, 4.16, 14.46], [-1.62, 7.17, 14.46], [1.1, 11.71, 15.0], [-4.34, 7.17, 15.0], [2.55, 9.44, 15.54], [-0.3, 5.66, 15.97], [2.72, 7.55, 16.05], [2.72, 11.33, 16.05], [0.3, 9.44, 16.12], [-2.55, 5.66, 16.56], [-1.1, 3.4, 17.1], [4.34, 7.93, 17.1], [1.62, 10.95, 17.63], [1.62, 7.93, 17.63], [0.17, 13.22, 18.17], [3.02, 9.44, 18.61], [0.0, 7.55, 18.68], [0.0, 11.33, 18.68], [-3.02, 5.66, 18.76], [-0.17, 1.89, 19.19], [-1.61, 4.15, 19.73], [-1.67, 7.18, 19.67], [1.13, 11.68, 20.27], [-4.37, 7.18, 20.31], [2.62, 9.45, 20.88], [-0.28, 5.66, 21.23], [2.73, 7.55, 21.32], [-2.68, 3.8, 21.31], [0.3, 9.54, 21.34], [-2.54, 5.67, 21.79], [-1.02, 3.52, 22.43], [4.33, 7.86, 22.46], [1.61, 10.96, 22.94], [1.6, 8.01, 22.95], [0.33, 13.23, 23.47], [3.07, 9.57, 23.74], [-0.1, 7.6, 23.76], [-0.05, 11.34, 24.01], [-3.06, 5.36, 23.91], [0.06, 1.89, 24.34], [-1.7, 4.02, 24.95], [-1.69, 6.86, 24.47], [0.44, 12.95, 43.16], [1.81, 7.77, 42.96], [0.35, 9.39, 43.1], [1.06, 1.61, 42.94], [1.71, 11.22, 42.78], [1.78, 3.63, 42.77], [2.66, 5.69, 42.89], [-2.24, 5.31, 42.58], [-3.71, 7.07, 42.62], [3.15, 9.34, 42.56], [-0.99, 12.88, 41.48], [0.29, 3.89, 41.28], [0.69, 7.33, 41.2], [-2.25, 10.9, 41.2], [-0.61, 9.29, 41.1], [-0.55, 1.74, 41.2], [-2.23, 7.72, 40.97], [0.63, 11.27, 40.89], [-5.18, 7.16, 40.95], [-0.98, 5.77, 40.87], [3.23, 9.2, 39.57], [1.78, 3.91, 39.44], [3.29, 5.7, 39.5], [-2.58, 5.36, 39.31], [-3.65, 7.41, 39.23], [1.8, 7.42, 39.22], [0.72, 1.92, 39.17], [0.31, 9.12, 38.99], [1.81, 10.93, 39.01], [0.39, 5.59, 38.91], [-0.92, 1.5, 37.63], [-2.11, 7.66, 37.57], [-2.53, 11.1, 37.56], [-5.05, 7.09, 37.46], [-1.26, 13.08, 37.4], [-1.28, 5.53, 37.4], [0.39, 11.52, 37.33], [2.91, 7.5, 37.23], [-2.11, 3.39, 37.22], [-0.92, 9.56, 37.17], [0.39, 5.43, 35.88], [-3.63, 7.67, 35.79], [0.31, 1.93, 35.79], [0.72, 9.14, 35.66], [1.8, 3.64, 35.56], [1.8, 11.19, 35.56], [-2.56, 5.69, 35.46], [3.3, 5.35, 35.33], [1.79, 7.16, 35.33], [-2.23, 9.39, 35.24], [-0.92, 5.27, 33.95], [0.27, 11.43, 33.9], [-4.75, 7.33, 33.89], [-2.23, 3.31, 33.79], [-0.58, 1.75, 33.72], [-0.56, 9.3, 33.72], [3.21, 7.74, 33.66], [0.7, 3.72, 33.56], [0.27, 7.17, 33.55], [-0.92, 13.33, 33.49], [-2.23, 9.21, 32.2], [1.79, 11.45, 32.11], [-2.15, 5.7, 32.12], [2.88, 5.36, 31.98], [1.8, 7.41, 31.88], [-3.64, 7.41, 31.88], [0.72, 9.46, 31.79], [0.31, 1.57, 31.65], [1.81, 3.38, 31.65], [0.39, 13.17, 31.56], [-0.93, 9.06, 30.28], [3.34, 7.66, 30.21], [-2.54, 3.57, 30.19], [0.41, 7.09, 30.07], [-1.24, 5.54, 30.08], [-1.28, 13.06, 30.06], [0.38, 3.96, 29.99], [-2.54, 7.49, 29.92], [-2.1, 10.96, 29.9], [-0.93, 2.03, 29.86], [0.42, 12.94, 28.5], [1.86, 7.66, 28.4], [0.47, 9.52, 28.57], [0.69, 1.61, 28.31], [1.87, 11.23, 28.13], [1.84, 3.68, 28.12], [2.91, 5.71, 28.12], [-2.08, 5.33, 27.99], [-3.62, 7.21, 27.97], [3.24, 9.4, 27.86], [-0.85, 12.8, 26.68], [0.43, 3.84, 26.32], [0.74, 7.35, 26.39], [-1.98, 10.82, 26.82], [-0.46, 9.33, 26.63], [-0.54, 1.74, 26.52], [-1.99, 7.82, 26.79], [0.71, 11.29, 26.02], [-5.05, 7.22, 26.11], [-0.85, 5.87, 26.3]], "largest_force_eV_per_A": 0.017}, "run_times": ["structure search with the learned potential PET-MAD and D3 (240 atoms): 846 s on 16 vCPUs (AMD EPYC).", "r²SCAN+rVV10 potentials and edges of a bulk crystal in our DFT code, 2 runs (20 to 40 atoms): 5 to 9 s each on 16 vCPUs (AMD EPYC).", "HSE06 band edges of a bulk crystal in our DFT code (20 atoms): 13 s on 16 vCPUs (AMD EPYC).", "HSE06 band edges of a bulk crystal in our DFT code (40 atoms): 116 s on 60 vCPUs (AMD EPYC).", "r²SCAN+rVV10 relaxation of a slab in our DFT code, 5 runs (100 to 240 atoms): 84 to 998 s each on 16 vCPUs (Intel Xeon).", "r²SCAN+rVV10 single point of a slab in our DFT code, 2 runs (240 atoms): 405 to 455 s each on 60 vCPUs (Intel Xeon).", "r²SCAN+rVV10 single point of a slab in our DFT code, 3 runs (100 to 140 atoms): 144 to 293 s each on 16 vCPUs (Intel Xeon)."]}